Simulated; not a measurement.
{"formula": "Rb2LiPS4", "space_group": "P-1", "property": "orbital make-up of the electronic states", "method": {"name": "r²SCAN+rVV10, with Löwdin's projections of the states", "program": "our DFT code", "known_error": "In our tests on 61 crystals, our DFT code and VASP agreed within 0.05 eV on a centre and 1 point on a share nine times in ten, but another choice of orbitals often changes a share by 10 to 60% of itself, and typically moves a centre by 0.1 eV, or by 0.3 for an early metal's d and 0.7 for a metal's p."}, "notes": ["Our DFT code projects the states on free atoms' orbitals, made orthogonal by Löwdin's method, and our own script averages over energy, so counts and shares are approximate.", "A shell's centre is the mean energy of the middle 80% of its filled states, over all its element's atoms, and its marks are the means around their 10% and 90% points. Its count includes its share of the bonds, so a formally empty shell has one too.", "Energies are from the valence-band top, and states are counted down to −17 eV. A shell may have gaps between its marks, so its centre is a mean and needn't be a level. Weight in a distant band can pull a mark far out, and the centre too.", "The shares of the highest filled and the lowest empty state are means over any states that are degenerate with them. Those within 0.3 eV can differ, since a flatter band nearby can outweigh that state.", "These states are calculated without spin–orbit coupling, which would split Rb 4p.", "The remaining notes are on the crystal's structure and ground state.", "The gap in r²SCAN+rVV10 is typically 20 to 30% too narrow, by our tests."], "caution": "Some of these results are doubtful; see the notes after them.", "structure": {"cell": {"a": 6.482, "b": 6.881, "c": 10.441, "alpha": 72.65, "beta": 74.22, "gamma": 69.58}, "sites": [["Rb", "2i", 0.2261, 0.2651, 0.0945], ["Rb", "2i", 0.2684, 0.0037, 0.6987], ["Li", "2i", 0.1547, 0.5691, 0.5586], ["P", "2i", 0.3596, 0.6418, 0.2666], ["S", "2i", 0.2369, 0.8649, 0.3831], ["S", "2i", 0.2454, 0.7652, 0.0874], ["S", "2i", 0.2552, 0.377, 0.3762], ["S", "2i", 0.2956, 0.4516, 0.7678]], "relaxed_in": "r²SCAN+rVV10", "starting_structure": "a guess, made by putting other elements into another crystal's structure, and relaxing or resizing it with learned potentials"}, "values": {"filled_shells": {"Rb 4p": {"electrons_per_atom": 6.0, "centre_eV": -10.05, "lower_mark_eV": -10.2, "upper_mark_eV": -9.9}, "P 3p": {"electrons_per_atom": 2.8, "centre_eV": null, "lower_mark_eV": null, "upper_mark_eV": -4.2}, "S 3p": {"electrons_per_atom": 4.9, "centre_eV": -1.68, "lower_mark_eV": -5.0, "upper_mark_eV": -0.2}}, "shares_within_0.3_eV_of_the_valence_band_top_percent": {"S 3p": 97, "the rest": 2}, "shares_within_0.3_eV_of_the_conduction_band_bottom_percent": {"S 3p": 45, "P 3p": 4, "the rest": 51}, "shares_of_the_highest_filled_state_percent": {"S 3p": 98, "the rest": 1}, "shares_of_the_lowest_empty_state_percent": {"S 3p": 45, "P 3p": 2, "the rest": 53}}, "ground_state": {"method": "r²SCAN+rVV10", "program": "our DFT code", "energy_above_hull_meV_per_atom": 14, "magnetic_order": "none"}, "notes_on_the_results": {"notes": ["Part of P 3p lies far down, among the s bands, which pull its lower mark down to −12.3 eV, and can pull its centre too, which comes out at −7.17 eV, so neither is given as a value.", "The highest energy at which Rb 4p holds most of the states is −9.83 eV, and the next band begins 2.00 eV above that.", "The rest of the states lies in shells that aren't named, such as most elements' outer s, or in no orbital, as between the atoms. At the conduction-band bottom it is so large that the named shells are a poor description. Most metals' empty p shells aren't projected on, so their neighbours' counts and shares take in part of that weight.", "The remaining notes are on the crystal's structure and ground state.", "The crystal lies 14 meV per atom above another structure of this formula, one from our own calculations in space group C2/c."]}, "run_times": {"this_property": ["Our DFT code, r²SCAN+rVV10 single point with density of states (16 atoms, 60 k-points, 540-point k-mesh for the density of states): 63 s on 16 vCPUs (Intel Xeon)."]}}